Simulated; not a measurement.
{"material": "F-43m GaN(100) on P4/nmm AcOBr(001)", "family": "junctions of semiconductors and insulators", "design": {"substrate": "AcOBr", "film": "GaN F-43m", "fit": 1}, "method": "One abrupt interface between two stoichiometric slabs in vacuum, at 0 K, with the film strained to the substrate. Indices are on the axes of each space group's standard setting. Each crystal was relaxed beforehand in r²SCAN+rVV10 in VASP. The learned potential PET-MAD ranked its faces and endings, and with D3 chose the arrangement, and but for magnetic metals and some other magnets set the film's thinning and inner displacements and each slab's far face, which DFT holds as they are. r²SCAN+rVV10 in our DFT code (PAW, 480 eV, dipole correction) relaxed up to 6 Å on each side of the interface, and the same atoms of each slab alone, for up to three pairs of endings. The values are those of the pair with the highest work of separation less the cost of its two cuts, which is the potential's less what the bare slabs gain in DFT. Band edges are those of the unstrained bulk crystals in HSE06, plus any spin–orbit shift from r²SCAN in VASP, lined up by the atoms' potentials in each slab's middle, and followed to the interface along any field there.", "check_against_measurements": {"summary": "The valence offsets were compared with published measurements on 103 pairs, whatever face was measured, and the conduction offsets on 40, many of them derived from measured gaps. They were 0.91 and 0.93 eV off (root mean square). Half of the valence offsets were within 0.38 eV, but 19 missed by over 1 eV, and the worst by 3.9 eV. Sorted afterwards, those with a face that is said to be made neutral by a partly filled plane, or with a warning of a field, did no better than predicting no change, and those with a gap of over 6 eV were about 1.2 eV off. The work and the dipole are unchecked. About a fifth of the library was added after this comparison: most of its magnets, ordered alloys and semimetals, every crystal of over 24 atoms, and those with Pr, Nd or a noble gas.", "properties": {"valence offset": {"bar": "missed, with a mean error in a change of 0.92 eV, against a bar of 0.35 and 1.76 for predicting no change", "least_change_taken_as_resolved": "0.95 eV"}, "conduction offset": {"bar": "missed, with a mean error in a change of 0.70 eV, against a bar of 0.35 and 1.42 for predicting no change", "least_change_taken_as_resolved": "0.95 eV"}}}, "known_limit": "Our DFT code often warns that a k-mesh, which is shifted off Γ, lacks the crystal's symmetry. For 107 bulk crystals with that warning, the HSE06 gaps were within 0.1 eV of VASP's. Its effect on the slabs is untested.", "warnings": ["Nothing tests how far the two crystals would react in time, or whether this interface could be grown. Other faces, endings or oxygen contents can give very different values."], "caution": "Some of these results are doubtful; see the notes after them.", "substrate": {"formula": "AcOBr", "space_group": "P4/nmm", "lattice_lengths_A": [4.295, 4.295, 7.497], "face": "(001)", "cells_in_the_ending": 1, "outer_planes_before_relaxing": "Br, Ac at 1.5 Å, O₂ at 2.7 Å", "on_the_relaxed_bare_face": "each element's outermost atom lies at a depth of 0.0 Å for Br, 1.6 Å for Ac and 2.8 Å for O", "hse06_gap_eV": 5.18, "r2scan_rvv10_gap_without_spin_orbit_coupling_eV": 4.58, "spin_orbit_coupling_included": true, "bare_ionisation_energy_eV": 7.48, "bare_electron_affinity_eV": 2.29}, "film": {"formula": "GaN", "space_group": "F-43m", "lattice_lengths_A": [4.497, 4.497, 4.497], "face": "(100)", "cells_in_the_ending": 2, "outer_planes_before_relaxing": "N, Ga₂ at 1.1 Å, N₂ at 2.2 Å", "on_the_relaxed_bare_face": "each element's outermost atom lies at a depth of 0.0 Å for N and 1.1 Å for Ga", "note": "The lattice lengths are the unstrained crystal's, and the bare levels the strained film's.", "hse06_gap_eV": 3.0, "r2scan_rvv10_gap_without_spin_orbit_coupling_eV": 2.14, "spin_orbit_coupling_included": true, "bare_ionisation_energy_eV": 9.07, "bare_electron_affinity_eV": 6.07}, "fit": "2 cells of GaN(100) on 1 of AcOBr(001), with [001] along [100], in 18.4 Å² and 54 atoms; the film is strained by −4.5% and −4.5% in the plane and +4.6% along its normal", "values": {"valence_offset_eV": -0.09, "conduction_offset_eV": -2.27, "work_of_separation_J_per_m2": 1.69, "shortest_distance_across_A": 2.52, "interface_dipole_eV": 1.5, "alignment": "between types I and II, as the two valence edges are nearly level"}, "standard_errors": {}, "definitions": {"valence_offset_eV": "The film's valence edge less the substrate's.", "conduction_offset_eV": "The film's conduction edge less the substrate's.", "work_of_separation_J_per_m2": "The energy to part the interface into two relaxed slabs, with the film still strained.", "shortest_distance_across_A": "The shortest distance between an atom of the substrate and one of the film.", "interface_dipole_eV": "How far joining raises the film's levels against the substrate's, from where a common vacuum level puts them."}, "search": ["the learned potential PET-MAD, with D3's dispersion, relaxed 32 placings of 2 pairs of endings, and has a work of separation of 1.92 J/m² for this one", "AcOBr ends, before relaxing and in one cell of its face, in Br, Ac at 1.5 Å, O₂ at 2.7 Å", "GaN(100) is made neutral by a partly filled outer plane, and ends, before relaxing and in 2 cells of its face, in N, Ga₂ at 1.1 Å, N₂ at 2.2 Å"], "other_endings": ["in the same DFT with GaN ending in Ga, N₂ at 1.1 Å, Ga₂ at 2.2 Å, which ranks 1.16 J/m² behind: valence offset +3.46 eV, conduction offset +1.28 eV, dipole +1.04 eV and work of separation 0.37 J/m², with a bare ionisation energy of 5.06 eV for GaN and Ga–Br nearest across (its joined cell's furthest atom, of Ga, moved 0.54 Å)"], "bonding": "shortest distance across 2.52 Å (N–Ac, the film's atom first); contacts within 1.17 times their covalent radii and 0.7 Å of both atoms' shortest: N–Ac 5.4 per nm² at 2.52 Å, Ga–Br 10.8 per nm² at 2.63 Å", "structure": {"cell_A": [[4.295, 0.0, 0.0], [0.0, 4.295, 0.0], [0.0, 0.0, 56.0]], "symbols": "Br Ac O O Ac Br Br Ac O O Ac Br Br Ac O O Ac Br N Ga Ga N N Ga Ga N N Ga Ga N N Ga Ga N N Ga Ga N N Ga Ga N N Ga Ga N N Ga Ga N N Ga Ga N", "substrate_atoms": 18, "positions_from_the_learned_potential_A": [[2.14, 0.01, 6.65], [0.0, 2.15, 8.21], [0.01, 0.0, 9.44], [2.15, 2.15, 9.44], [2.15, 0.0, 10.68], [0.0, 2.15, 12.14], [2.15, 0.0, 14.16], [0.0, 2.15, 15.65], [0.0, 0.0, 16.9], [2.15, 2.15, 16.9], [2.15, 0.0, 18.15], [0.0, 2.15, 19.64], [2.15, 0.0, 21.66], [4.29, 2.15, 23.21], [0.01, 0.0, 24.4], [2.15, 2.15, 24.4], [2.15, 0.0, 25.69], [0.01, 2.15, 27.2], [0.12, 0.13, 49.35], [3.35, 0.92, 48.11], [0.9, 3.37, 48.12], [4.27, 2.16, 46.94], [2.14, 4.29, 46.94], [3.21, 3.22, 45.75], [1.07, 1.09, 45.76], [4.29, 0.01, 44.59], [2.14, 2.15, 44.59], [3.21, 1.08, 43.42], [1.07, 3.23, 43.42], [4.29, 2.16, 42.24], [2.14, 0.01, 42.24], [3.21, 3.23, 41.06], [1.07, 1.08, 41.06], [4.29, 0.01, 39.89], [2.14, 2.16, 39.89], [3.21, 1.08, 38.71], [1.07, 3.23, 38.71], [4.29, 2.16, 37.54], [2.14, 0.01, 37.54], [3.21, 3.23, 36.36], [1.07, 1.08, 36.36], [4.29, 0.01, 35.18], [2.14, 2.16, 35.18], [3.21, 1.08, 34.03], [1.07, 3.23, 34.03], [4.29, 2.16, 32.84], [2.14, 0.01, 32.84], [3.22, 3.23, 31.7], [1.07, 1.09, 31.7], [4.29, 0.01, 30.49], [2.14, 2.16, 30.49], [3.1, 0.97, 29.36], [1.19, 3.35, 29.35], [2.15, 0.01, 28.16]], "relaxed_positions_A": [[2.14, 0.01, 6.65], [0.0, 2.15, 8.21], [0.01, 0.0, 9.44], [2.15, 2.15, 9.44], [2.15, 0.0, 10.68], [0.0, 2.15, 12.14], [2.15, 0.0, 14.16], [0.0, 2.15, 15.65], [0.0, 0.0, 16.9], [2.15, 2.15, 16.9], [2.15, 0.0, 18.15], [0.0, 2.15, 19.64], [2.15, 0.0, 21.66], [4.29, 2.15, 23.14], [-0.0, 0.0, 24.4], [2.15, 2.15, 24.4], [2.15, 0.0, 25.64], [-0.0, 2.15, 27.27], [0.12, 0.13, 49.35], [3.36, 0.92, 48.12], [0.91, 3.36, 48.12], [4.28, 2.15, 46.94], [2.14, 4.29, 46.94], [3.21, 3.22, 45.75], [1.08, 1.09, 45.77], [4.29, 0.01, 44.59], [2.14, 2.15, 44.59], [3.22, 1.08, 43.42], [1.07, 3.23, 43.42], [4.29, 2.15, 42.24], [2.15, 0.01, 42.24], [3.22, 3.23, 41.06], [1.07, 1.08, 41.06], [4.29, 0.01, 39.89], [2.15, 2.15, 39.89], [3.22, 1.08, 38.71], [1.07, 3.23, 38.71], [4.29, 2.15, 37.54], [2.15, 0.01, 37.54], [3.22, 3.23, 36.36], [1.07, 1.08, 36.36], [4.29, 0.01, 35.18], [2.15, 2.15, 35.18], [3.22, 1.08, 34.01], [1.07, 3.23, 34.01], [4.29, 2.15, 32.84], [2.15, 0.01, 32.84], [3.22, 3.23, 31.67], [1.07, 1.08, 31.67], [4.29, 0.01, 30.49], [2.15, 2.15, 30.49], [3.12, 0.98, 29.31], [1.17, 3.33, 29.31], [2.15, 0.0, 28.16]], "largest_force_eV_per_A": 0.006}, "notes_on_the_results": {"warnings": ["Alone, the slab of GaN has states deep in its gap, as a face that isn't fully reconstructed does. Its bare levels, the dipole and the work may therefore be far from a real surface's, and so may the line-up where the crystals hardly bond."]}, "run_times": ["structure search with the learned potential PET-MAD and D3 (54 atoms): 103 s on 16 vCPUs (AMD EPYC).", "r²SCAN+rVV10 potentials and edges of a bulk crystal in our DFT code (6 atoms): 6 s on 16 vCPUs (AMD EPYC).", "HSE06 band edges of a bulk crystal in our DFT code (6 atoms): 75 s on 16 vCPUs (AMD EPYC).", "r²SCAN+rVV10 potentials and edges of a bulk crystal in our DFT code (2 atoms): 6 s on 16 vCPUs (AMD EPYC).", "HSE06 band edges of a bulk crystal in our DFT code (2 atoms): 4 s on 16 vCPUs (AMD EPYC).", "r²SCAN+rVV10 relaxation of a slab in our DFT code, 3 runs (18 to 54 atoms): 42 to 505 s each on 16 vCPUs (Intel Xeon).", "r²SCAN+rVV10 single point of a slab in our DFT code, 3 runs (18 to 54 atoms): 29 to 275 s each on 16 vCPUs (Intel Xeon).", "r²SCAN+rVV10 relaxation of a slab in our DFT code, 2 runs (36 atoms): 66 to 73 s each on 16 vCPUs (Intel Xeon).", "r²SCAN+rVV10 single point of a slab in our DFT code, 2 runs (36 atoms): 26 to 41 s each on 16 vCPUs (Intel Xeon)."]}